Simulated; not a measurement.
{"material": "amorphous Si₅₆Mg₂₅Al₁₀La₉ oxide", "family": "silicate, aluminate and oxynitride glasses", "design": {"Al": 10, "Mg": 25, "Sr": 0, "La": 9, "Y": 0, "Sc": 0, "Ta": 0, "Ti": 0, "nitrogen": 0}, "nominal_atomic_percent": {"Si": 21.09, "Mg": 9.42, "Al": 3.77, "La": 3.39, "O": 62.34}, "method": "One small cell of this glass, which a learned potential quenched from the melt. r²SCAN in the DFT code relaxed the atoms without spin, in a cell whose volume the potential had set, and HSE06 was run on the result. A gap lies between a cell's highest filled and lowest empty levels at Γ, so tail and defect states count. The formation energy is from the elements' crystals and O₂ and N₂ molecules, with no correction. The quench is many orders of magnitude faster than any real melt's, and the glass has no hydrogen or pores, so a deposited film may be denser or lighter. This composition may crystallise or unmix when it is really melted.", "check_against_measurements": "None of these values has been checked against measurements.", "atoms_in_the_cell": {"Al": 3, "La": 3, "Mg": 8, "O": 51, "Si": 17}, "shows_crystalline_order": false, "formation_energy_ev_per_atom": -3.026, "r2scan_gap_ev": 4.63, "hse06_gap_ev": 5.788, "relaxation": {"converged": true, "steps": 7, "energy_change_ev": -0.08, "largest_force_left_ev_per_angstrom": 0.035}, "structure_from_the_learned_potential": {"cubic_cell_side_angstrom": 10.374, "positions_angstrom": {"Al": [[0.395, 3.74, 3.155], [8.16, 8.796, 2.084], [9.758, 10.111, 7.58]], "La": [[2.637, 0.172, 9.059], [9.132, 7.37, 9.862], [2.729, 4.288, 5.463]], "Mg": [[7.405, 1.591, 8.538], [9.22, 6.63, 6.625], [5.427, 3.229, 3.43], [8.003, 5.7, 3.094], [6.739, 4.855, 8.475], [7.685, 0.631, 5.043], [5.379, 2.597, 0.612], [1.49, 8.102, 7.212]], "O": [[7.596, 9.166, 3.791], [5.872, 7.134, 3.446], [2.13, 5.341, 0.293], [0.874, 0.707, 10.332], [1.107, 10.051, 7.578], [6.782, 6.585, 9.569], [0.91, 7.977, 3.559], [1.43, 3.295, 1.836], [9.1, 3.888, 2.636], [9.382, 0.943, 6.218], [1.875, 7.916, 1.065], [6.718, 3.338, 1.752], [6.118, 1.054, 9.946], [1.062, 5.274, 3.769], [8.492, 7.105, 1.744], [8.974, 0.449, 9.058], [6.055, 3.672, 6.759], [0.109, 3.197, 7.313], [8.889, 1.763, 1.039], [3.409, 7.383, 2.991], [4.055, 7.007, 10.11], [2.813, 2.89, 9.876], [9.321, 8.403, 7.591], [4.066, 6.547, 5.354], [9.184, 6.497, 4.521], [7.562, 5.612, 6.712], [4.181, 2.068, 7.78], [7.731, 1.693, 3.476], [4.479, 2.488, 5.144], [0.269, 3.648, 9.861], [4.282, 10.033, 0.805], [2.6, 9.913, 2.728], [5.131, 6.879, 7.665], [5.195, 3.868, 9.424], [4.414, 1.762, 2.268], [5.526, 8.969, 9.19], [9.393, 9.546, 1.043], [0.528, 2.809, 4.73], [4.167, 4.837, 3.478], [6.772, 9.25, 1.125], [3.124, 4.451, 7.654], [5.078, 9.789, 3.408], [5.724, 8.549, 5.628], [9.63, 5.581, 8.411], [1.541, 7.443, 9.049], [8.187, 3.405, 8.717], [0.911, 6.711, 5.952], [8.46, 3.289, 5.689], [6.478, 1.143, 6.641], [6.737, 4.609, 4.288], [3.354, 8.661, 6.945]], "Si": [[6.055, 8.673, 4.043], [9.676, 0.573, 0.231], [5.387, 7.323, 9.208], [8.099, 2.612, 2.221], [2.174, 8.333, 2.599], [4.535, 7.74, 6.428], [1.635, 3.783, 0.331], [9.851, 2.525, 5.958], [4.413, 6.386, 3.732], [7.235, 4.367, 5.778], [5.79, 9.943, 0.1], [3.835, 3.47, 8.679], [2.422, 6.889, 10.261], [4.078, 0.196, 2.386], [0.407, 6.65, 4.395], [5.276, 2.218, 6.508], [9.707, 3.968, 8.582]]}}, "structure_relaxed_by_dft": {"cubic_cell_side_angstrom": 10.374, "positions_angstrom": {"Al": [[0.375, 3.748, 3.14], [8.178, 8.813, 2.097], [9.766, 10.119, 7.583]], "La": [[2.61, 0.123, 9.086], [9.174, 7.357, 9.886], [2.689, 4.298, 5.472]], "Mg": [[7.403, 1.591, 8.534], [9.198, 6.658, 6.622], [5.408, 3.227, 3.428], [7.991, 5.715, 3.112], [6.738, 4.853, 8.466], [7.686, 0.632, 5.039], [5.356, 2.592, 0.599], [1.508, 8.096, 7.193]], "O": [[7.589, 9.164, 3.806], [5.875, 7.129, 3.434], [2.08, 5.36, 0.236], [0.878, 0.711, 10.349], [1.117, 10.061, 7.577], [6.792, 6.55, 9.603], [0.875, 7.971, 3.543], [1.416, 3.317, 1.816], [9.078, 3.897, 2.635], [9.362, 0.946, 6.23], [1.916, 7.873, 1.097], [6.697, 3.299, 1.758], [6.101, 1.059, 9.934], [1.05, 5.273, 3.768], [8.503, 7.122, 1.761], [8.984, 0.449, 9.064], [6.042, 3.674, 6.763], [0.115, 3.211, 7.271], [8.884, 1.77, 1.031], [3.395, 7.404, 3.107], [4.07, 7.003, 10.089], [2.827, 2.911, 9.877], [9.323, 8.42, 7.579], [4.118, 6.491, 5.391], [9.177, 6.492, 4.533], [7.562, 5.612, 6.718], [4.173, 2.079, 7.77], [7.764, 1.664, 3.47], [4.457, 2.496, 5.138], [0.259, 3.626, 9.839], [4.294, 10.012, 0.805], [2.593, 9.904, 2.72], [5.182, 6.873, 7.681], [5.195, 3.881, 9.426], [4.401, 1.752, 2.264], [5.589, 8.951, 9.209], [9.416, 9.543, 1.044], [0.497, 2.804, 4.705], [4.146, 4.838, 3.454], [6.801, 9.297, 1.144], [3.119, 4.487, 7.663], [5.08, 9.797, 3.408], [5.717, 8.546, 5.62], [9.659, 5.584, 8.395], [1.579, 7.534, 9.055], [8.197, 3.402, 8.694], [0.915, 6.713, 5.942], [8.432, 3.284, 5.688], [6.46, 1.137, 6.622], [6.724, 4.604, 4.285], [3.367, 8.63, 6.942]], "Si": [[6.051, 8.666, 4.033], [9.673, 0.578, 0.241], [5.425, 7.315, 9.225], [8.093, 2.609, 2.226], [2.169, 8.323, 2.626], [4.556, 7.715, 6.444], [1.627, 3.791, 0.306], [9.824, 2.528, 5.937], [4.433, 6.371, 3.758], [7.218, 4.375, 5.782], [5.804, 9.943, 0.111], [3.834, 3.484, 8.665], [2.442, 6.904, 10.246], [4.069, 0.182, 2.373], [0.396, 6.643, 4.398], [5.267, 2.224, 6.497], [9.713, 3.973, 8.552]]}}, "run_times": ["a learned potential's quench at 7 K/ps in LAMMPS, 4 melts to a run, 4 runs (398 to 401 atoms): 4,650 to 4,808 s each on 4 vCPUs (AMD EPYC).", "a learned potential's quench of 6 small cells in LAMMPS (80 atoms): 355 s on 4 vCPUs (AMD EPYC).", "r²SCAN relaxation, 6 runs (80 to 82 atoms): 48 to 117 s each on 16 vCPUs (Intel Xeon).", "r²SCAN single point, 6 runs (80 to 82 atoms): 7 to 21 s each on 16 vCPUs (AMD EPYC, Intel Xeon).", "HSE06 single point, 6 runs (80 to 82 atoms): 11 to 25 s each on 16 vCPUs (AMD EPYC, Intel Xeon)."]}